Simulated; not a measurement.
{"formula": "CaNiSn2", "space_group": "Cmcm", "property": "orbital make-up of the electronic states", "method": {"name": "r²SCAN, with Löwdin's projections of the states", "program": "our DFT code", "known_error": "In our tests on 61 crystals, our DFT code and VASP agreed within 0.05 eV on a centre and 1 point on a share nine times in ten, but another choice of orbitals often changes a share by 10 to 60% of itself, and typically moves a centre by 0.1 eV, or by 0.3 for an early metal's d and 0.7 for a metal's p."}, "notes": ["Our DFT code projects the states on free atoms' orbitals, made orthogonal by Löwdin's method, and our own script averages over energy, so counts and shares are approximate.", "A shell's centre is the mean energy of the middle 80% of its filled states, over all its element's atoms, and its marks are the means around their 10% and 90% points. Its count includes its share of the bonds, so a formally empty shell has one too.", "Energies are from the Fermi level, and states are counted down to −12 eV, or −17 for Sn 5s and Sn 5p. A shell may have gaps between its marks, so its centre is a mean and needn't be a level. Weight in a distant band can pull a mark far out, and the centre too.", "Densities of states are of both spins, and are converged to about 5%, except beside narrow peaks and in dips. Those at the Fermi level are averaged over about 0.1 eV, so beside a steep edge they take in its tail.", "The rest of the states lies in shells that aren't named, such as most elements' outer s, or in no orbital, as between the atoms. Most metals' empty p shells aren't projected on, so their neighbours' counts and shares take in part of that weight.", "The empty d shell of Ca is projected on for the shares, and not for the counts.", "The d shell of Ca is wide enough to take in part of the neighbours' states, so its weight at the Fermi level can be too high.", "These states are calculated without spin–orbit coupling, which would split Sn 5p."], "values": {"filled_shells": {"Ni 3d": {"electrons_per_atom": 9.0, "centre_eV": -1.98, "lower_mark_eV": -3.1, "upper_mark_eV": -1.1}, "Sn 5s": {"electrons_per_atom": 1.6, "centre_eV": -7.61, "lower_mark_eV": -10.1, "upper_mark_eV": -2.7}, "Sn 5p": {"electrons_per_atom": 3.1, "centre_eV": -3.2, "lower_mark_eV": -7.0, "upper_mark_eV": -0.9}}, "states_at_the_fermi_level_per_eV_per_atom": 0.33, "mean_states_per_eV_per_atom_in_ranges_from_the_fermi_level": {"−1.5 to 0 eV": 0.56, "−0.3 to 0 eV": 0.33, "0 to 0.3 eV": 0.35, "0 to 1.5 eV": 0.44}, "shares_at_the_fermi_level_percent": {"Sn 5p": 39, "Ni 3d": 26, "Ca 3d": 18, "Sn 5s": 9, "the rest": 7}, "states_at_the_fermi_level_per_eV_per_atom_of_its_element": {"Ca 3d": 0.24, "Ni 3d": 0.35, "Sn 5s": 0.061, "Sn 5p": 0.26}}, "structure": {"cell": {"a": 4.209, "b": 11.281, "c": 7.31}, "sites": [["Ca", "4c", 0, 0.0598, 0.25], ["Ni", "4c", 0, 0.7902, 0.25], ["Sn", "8f", 0, 0.3492, 0.0467]], "relaxed_in": "r²SCAN", "starting_structure": "a guess, made by putting other elements into another crystal's structure, and relaxing or resizing it with learned potentials"}, "ground_state": {"method": "r²SCAN", "program": "our DFT code", "energy_above_hull_meV_per_atom": 7, "magnetic_order": "none"}, "notes_on_the_results": {"notes": ["Within 1.5 eV of the Fermi level the density of states, per eV and atom and averaged over about 0.1 eV, is highest (1.18) at the lower end of that range. Within 1.5 eV of the Fermi level it is lowest (0.31) at +0.50 eV."]}, "run_times": {"this_property": ["Our DFT code, r²SCAN single point with density of states, 2 runs (8 atoms, 405 k-points, 2,601-point k-mesh for the density of states): 28 s each on 16 vCPUs (AMD EPYC).", "Of these, the runs added for the analysis of the shells (methods run: r²SCAN) used 7.5 vCPU-minutes.", "Of these, the runs added for the analysis of the Fermi level (methods run: r²SCAN) used 7.5 vCPU-minutes.", "A calculation may also rest on runs that weren't added for it."]}}